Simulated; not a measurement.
{"material": "Immm CsO(011) on F-43m SiC(110)", "family": "junctions of semiconductors and insulators", "design": {"substrate": "SiC", "film": "CsO", "fit": 1}, "method": "One abrupt interface between two stoichiometric slabs in vacuum, at 0 K, with the film strained to the substrate. Indices are on the axes of each space group's standard setting. Each crystal was relaxed beforehand in r²SCAN+rVV10 in VASP. The learned potential PET-MAD ranked its faces and endings, and with D3 chose the arrangement, and but for magnetic metals and some other magnets set the film's thinning and inner displacements and each slab's far face, which DFT holds as they are. r²SCAN+rVV10 in our DFT code (PAW, 480 eV, dipole correction) relaxed up to 6 Å on each side of the interface, and the same atoms of each slab alone, for up to three pairs of endings. The values are those of the pair with the highest work of separation less the cost of its two cuts, which is the potential's less what the bare slabs gain in DFT. Band edges are those of the unstrained bulk crystals in HSE06, plus any spin–orbit shift from r²SCAN in VASP, lined up by the atoms' potentials in each slab's middle, and followed to the interface along any field there.", "check_against_measurements": {"summary": "The valence offsets were compared with published measurements on 103 pairs, whatever face was measured, and the conduction offsets on 40, many of them derived from measured gaps. They were 0.91 and 0.93 eV off (root mean square). Half of the valence offsets were within 0.38 eV, but 19 missed by over 1 eV, and the worst by 3.9 eV. Sorted afterwards, those with a face that is said to be made neutral by a partly filled plane, or with a warning of a field, did no better than predicting no change, and those with a gap of over 6 eV were about 1.2 eV off. The work and the dipole are unchecked. About a fifth of the library was added after this comparison: most of its magnets, ordered alloys and semimetals, every crystal of over 24 atoms, and those with Pr, Nd or a noble gas.", "properties": {"valence offset": {"bar": "missed, with a mean error in a change of 0.92 eV, against a bar of 0.35 and 1.76 for predicting no change", "least_change_taken_as_resolved": "0.95 eV"}, "conduction offset": {"bar": "missed, with a mean error in a change of 0.70 eV, against a bar of 0.35 and 1.42 for predicting no change", "least_change_taken_as_resolved": "0.95 eV"}}}, "known_limit": "Our DFT code often warns that a k-mesh, which is shifted off Γ, lacks the crystal's symmetry. For 107 bulk crystals with that warning, the HSE06 gaps were within 0.1 eV of VASP's. Its effect on the slabs is untested.", "warnings": ["Nothing tests how far the two crystals would react in time, or whether this interface could be grown. Other faces, endings or oxygen contents can give very different values."], "caution": "Some of these results are doubtful; see the notes after them.", "substrate": {"formula": "SiC", "space_group": "F-43m", "lattice_lengths_A": [4.35, 4.35, 4.35], "face": "(110)", "cells_in_the_ending": 1, "outer_planes_before_relaxing": "SiC, SiC at 1.5 Å", "on_the_relaxed_bare_face": "each element's outermost atom lies at a depth of 0.0 Å for C and 0.2 Å for Si", "hse06_gap_eV": 2.22, "r2scan_rvv10_gap_without_spin_orbit_coupling_eV": 1.68, "spin_orbit_coupling_included": false, "bare_ionisation_energy_eV": 6.71, "bare_electron_affinity_eV": 4.49}, "film": {"formula": "CsO", "space_group": "Immm", "lattice_lengths_A": [4.281, 6.384, 7.485], "face": "(011)", "cells_in_the_ending": 1, "outer_planes_before_relaxing": "Cs, O at 0.6 Å, O at 1.8 Å, Cs at 2.4 Å", "on_the_relaxed_bare_face": "each element's outermost atom lies at a depth of 0.0 Å for Cs and 0.7 Å for O", "note": "The lattice lengths are the unstrained crystal's, and the bare levels the strained film's.", "hse06_gap_eV": 3.23, "r2scan_rvv10_gap_without_spin_orbit_coupling_eV": 2.08, "spin_orbit_coupling_included": true, "bare_ionisation_energy_eV": 2.49, "bare_electron_affinity_eV": -0.74}, "fit": "5 cells of CsO(011) on 8 of SiC(110), with [1-11] along [1-1-2], in 107.1 Å² and 272 atoms; the film is strained by +2.7% and −1.0% in the plane and −0.2% along its normal", "values": {"valence_offset_eV": 1.12, "conduction_offset_eV": 2.13, "work_of_separation_J_per_m2": 0.47, "shortest_distance_across_A": 3.28, "interface_dipole_eV": -3.1, "alignment": "staggered (type II), with the lower conduction edge in SiC and the higher valence edge in CsO"}, "standard_errors": {}, "definitions": {"valence_offset_eV": "The film's valence edge less the substrate's.", "conduction_offset_eV": "The film's conduction edge less the substrate's.", "work_of_separation_J_per_m2": "The energy to part the interface into two relaxed slabs, with the film still strained.", "shortest_distance_across_A": "The shortest distance between an atom of the substrate and one of the film.", "interface_dipole_eV": "How far joining raises the film's levels against the substrate's, from where a common vacuum level puts them."}, "search": ["the learned potential PET-MAD, with D3's dispersion, relaxed 32 placings, and has a work of separation of 0.54 J/m² for this one", "SiC ends, before relaxing and in one cell of its face, in SiC, SiC at 1.5 Å", "CsO ends, before relaxing and in one cell of its face, in Cs, O at 0.6 Å, O at 1.8 Å, Cs at 2.4 Å"], "other_endings": [], "bonding": "shortest distance across 3.28 Å (Cs–C, the film's atom first); contacts within 1.17 times their covalent radii and 0.7 Å of both atoms' shortest: Cs–C 4.7 per nm² at 3.28–3.67 Å, Cs–Si 6.5 per nm² at 3.63–4.15 Å", "structure": {"cell_A": [[3.076, 4.35, 0.0], [-15.381, 13.051, 0.0], [0.0, 0.0, 50.4]], "symbols": "Si C Si C Si C Si C Si C Si C Si C Si C Si C Si C Si C Si C Si C Si C Si C Si C Si C Si C Si C Si C Si C Si C Si C Si C Si C Si C Si C Si C Si C Si C Si C Si C Si C Si C Si C Si C Si C Si C Si C Si C Si C Si C Si C Si C Si C Si C Si C Si C Si C Si C Si C Si C Si C Si C Si C Si C Si C Si C Si C Si C Si C Si C Si C Si C Si C Si C Si C Si C Si C Si C Si C Si C Si C Si C Si C Si C Si C Si C Si C Si C Si C Si C Si C Si C Si C Si C Si C Si C Si C Si C Si C Si C Si C Si C Si C Si C Cs O O Cs Cs O O Cs Cs O O Cs Cs O O Cs Cs O O Cs Cs O O Cs Cs O O Cs Cs O O Cs Cs O O Cs Cs O O Cs Cs O O Cs Cs O O Cs Cs O O Cs Cs O O Cs Cs O O Cs Cs O O Cs Cs O O Cs Cs O O Cs Cs O O Cs Cs O O Cs", "substrate_atoms": 192, "positions_from_the_learned_potential_A": [[-10.77, 15.0, 6.8], [-12.31, 14.18, 6.56], [-12.31, 13.05, 8.03], [-13.84, 11.99, 8.07], [-10.77, 15.22, 9.64], [-12.31, 14.14, 9.61], [-12.31, 13.05, 11.15], [-13.84, 11.97, 11.16], [-10.77, 15.23, 12.69], [-12.3, 14.14, 12.69], [-12.3, 13.05, 14.23], [-13.84, 11.96, 14.23], [-10.77, 15.23, 15.77], [-12.3, 14.14, 15.77], [-12.3, 13.05, 17.31], [-13.84, 11.96, 17.31], [-10.77, 15.23, 18.84], [-12.3, 14.15, 18.84], [-12.3, 13.05, 20.34], [-13.84, 11.97, 20.38], [-10.76, 15.24, 21.95], [-12.3, 14.17, 21.91], [-12.3, 12.83, 23.15], [-13.83, 12.01, 23.46], [-7.69, 10.65, 6.8], [-9.23, 9.83, 6.56], [-9.23, 8.7, 8.03], [-7.69, 11.99, 8.07], [-7.69, 10.87, 9.64], [-9.23, 9.79, 9.61], [-9.23, 8.7, 11.15], [-7.69, 11.97, 11.16], [-7.69, 10.88, 12.69], [-9.23, 9.79, 12.69], [-9.23, 8.7, 14.23], [-7.69, 11.96, 14.23], [-7.69, 10.88, 15.77], [-9.23, 9.79, 15.77], [-9.23, 8.7, 17.31], [-7.69, 11.96, 17.31], [-7.69, 10.88, 18.84], [-9.23, 9.79, 18.84], [-9.23, 8.7, 20.35], [-7.69, 11.96, 20.39], [-7.69, 10.89, 21.96], [-9.22, 9.82, 21.93], [-9.23, 8.49, 23.18], [-7.69, 12.01, 23.48], [-10.77, 10.65, 6.8], [-9.23, 14.18, 6.56], [-9.23, 13.05, 8.03], [-10.77, 11.99, 8.07], [-10.77, 10.87, 9.64], [-9.23, 14.14, 9.61], [-9.23, 13.05, 11.15], [-10.77, 11.97, 11.16], [-10.77, 10.88, 12.69], [-9.23, 14.14, 12.69], [-9.23, 13.05, 14.23], [-10.77, 11.96, 14.23], [-10.77, 10.88, 15.77], [-9.23, 14.14, 15.77], [-9.23, 13.05, 17.31], [-10.77, 11.96, 17.31], [-10.76, 10.88, 18.84], [-9.23, 14.15, 18.84], [-9.22, 13.05, 20.34], [-10.76, 11.97, 20.38], [-10.76, 10.89, 21.95], [-9.22, 14.18, 21.91], [-9.23, 12.84, 23.15], [-10.76, 12.01, 23.47], [-4.62, 10.65, 6.8], [-6.15, 9.83, 6.56], [-6.15, 8.7, 8.03], [-7.69, 7.64, 8.07], [-4.62, 10.87, 9.64], [-6.15, 9.79, 9.61], [-6.15, 8.7, 11.15], [-7.69, 7.62, 11.16], [-7.69, 6.53, 12.69], [-6.15, 9.79, 12.69], [-6.15, 8.7, 14.23], [-7.69, 7.61, 14.23], [-4.61, 10.88, 15.77], [-6.15, 9.79, 15.77], [-6.15, 8.7, 17.31], [-7.69, 7.61, 17.31], [-7.69, 6.53, 18.84], [-6.15, 9.79, 18.84], [-6.15, 8.7, 20.36], [-7.69, 7.61, 20.39], [-7.69, 6.53, 21.96], [-6.15, 9.82, 21.94], [-6.15, 8.47, 23.18], [-7.69, 7.65, 23.47], [-1.54, 6.3, 6.8], [-3.08, 5.48, 6.56], [-3.08, 4.35, 8.03], [-1.54, 7.64, 8.07], [-1.54, 6.52, 9.64], [-3.08, 5.43, 9.61], [-3.08, 4.35, 11.15], [-1.54, 7.62, 11.16], [-1.54, 6.53, 12.69], [-3.08, 5.44, 12.69], [-3.08, 4.35, 14.23], [-1.54, 7.61, 14.23], [-1.54, 6.53, 15.77], [-3.08, 5.44, 15.77], [-3.08, 4.35, 17.31], [-1.54, 7.61, 17.31], [-1.54, 6.53, 18.84], [-3.08, 5.44, 18.84], [-3.08, 4.34, 20.36], [-1.54, 7.6, 20.4], [-1.54, 6.52, 21.97], [-3.08, 5.45, 21.94], [-3.08, 4.1, 23.19], [-1.55, 7.63, 23.49], [-4.62, 6.3, 6.8], [-6.15, 5.48, 6.56], [-3.08, 8.7, 8.03], [-4.62, 7.64, 8.07], [-4.62, 6.52, 9.64], [-6.15, 5.43, 9.61], [-3.08, 8.7, 11.15], [-4.62, 7.62, 11.16], [-4.61, 6.53, 12.69], [-6.15, 5.44, 12.69], [-3.08, 8.7, 14.23], [-4.61, 7.61, 14.23], [-4.61, 6.53, 15.77], [-6.15, 5.44, 15.77], [-3.08, 8.7, 17.31], [-4.61, 7.61, 17.31], [-4.62, 6.53, 18.84], [-6.15, 5.44, 18.85], [-3.07, 8.69, 20.36], [-4.61, 7.61, 20.4], [-4.61, 6.53, 21.97], [-6.15, 5.46, 21.94], [-3.08, 8.47, 23.2], [-4.62, 7.64, 23.49], [-13.85, 15.0, 6.8], [-0.0, 1.13, 6.56], [-0.0, 0.0, 8.03], [1.54, 3.29, 8.07], [-13.84, 15.22, 9.64], [-0.0, 1.08, 9.61], [-0.0, 0.0, 11.15], [1.54, 3.27, 11.16], [1.54, 2.18, 12.69], [0.0, 1.09, 12.69], [0.0, 0.0, 14.23], [1.54, 3.26, 14.23], [1.54, 2.18, 15.77], [0.0, 1.09, 15.77], [0.0, 0.0, 17.31], [1.54, 3.26, 17.31], [1.54, 2.18, 18.84], [-0.0, 1.09, 18.84], [-12.31, 17.4, 20.35], [1.54, 3.26, 20.39], [1.54, 2.18, 21.95], [-0.0, 1.11, 21.92], [-12.31, 17.17, 23.17], [1.54, 3.29, 23.47], [-1.54, 1.95, 6.8], [-0.0, 5.48, 6.56], [-0.0, 4.35, 8.03], [-1.54, 3.29, 8.07], [-1.54, 2.17, 9.64], [-0.0, 5.43, 9.61], [-0.0, 4.35, 11.15], [-1.54, 3.27, 11.16], [-1.54, 2.18, 12.69], [-0.0, 5.44, 12.69], [0.0, 4.35, 14.23], [-1.54, 3.26, 14.23], [-1.54, 2.18, 15.77], [0.0, 5.44, 15.77], [0.0, 4.35, 17.31], [-1.54, 3.26, 17.31], [-1.54, 2.18, 18.84], [-0.0, 5.44, 18.84], [-0.01, 4.34, 20.35], [-1.54, 3.25, 20.39], [-1.54, 2.17, 21.95], [-0.01, 5.45, 21.93], [-0.01, 4.1, 23.17], [-1.54, 3.27, 23.47], [-13.24, 12.9, 43.84], [-10.73, 14.27, 43.13], [-10.94, 13.27, 42.02], [-11.5, 10.33, 41.39], [-10.98, 13.16, 38.92], [-11.54, 10.22, 38.29], [-8.66, 13.61, 37.15], [-13.53, 11.54, 36.53], [-12.99, 14.35, 34.08], [-10.47, 15.76, 33.45], [-10.67, 14.8, 32.31], [-11.23, 11.86, 31.68], [-10.78, 14.65, 29.18], [-11.31, 11.68, 28.74], [-11.51, 10.71, 27.64], [-13.24, 12.93, 26.72], [-8.94, 12.03, 43.84], [-9.5, 9.05, 43.13], [-6.63, 12.4, 42.02], [-7.19, 9.46, 41.39], [-6.67, 12.29, 38.92], [-7.23, 9.35, 38.29], [-7.43, 8.39, 37.15], [-9.22, 10.67, 36.53], [-8.68, 13.48, 34.08], [-9.24, 10.54, 33.45], [-9.44, 9.58, 32.31], [-6.92, 10.99, 31.68], [-9.52, 9.38, 29.22], [-7.0, 10.81, 28.7], [-7.18, 9.82, 27.61], [-9.01, 11.94, 26.7], [-7.71, 6.81, 43.84], [-5.2, 8.18, 43.13], [-5.4, 7.18, 42.02], [-2.88, 8.59, 41.39], [-5.44, 7.07, 38.92], [-2.93, 8.48, 38.29], [-3.12, 7.52, 37.15], [-4.91, 9.8, 36.53], [-7.45, 8.26, 34.08], [-4.93, 9.67, 33.45], [-5.13, 8.71, 32.31], [-5.69, 5.77, 31.68], [-5.14, 8.57, 29.18], [-5.71, 5.7, 28.62], [-2.83, 9.08, 27.53], [-7.75, 6.93, 26.72], [-3.4, 5.94, 43.84], [-0.89, 7.31, 43.13], [-1.09, 6.31, 42.02], [-1.65, 3.37, 41.39], [-1.14, 6.2, 38.92], [-1.7, 3.26, 38.29], [-1.89, 2.3, 37.15], [-3.68, 4.58, 36.53], [-3.14, 7.39, 34.08], [-3.7, 4.45, 33.45], [-3.9, 3.49, 32.31], [-1.38, 4.9, 31.68], [-3.88, 3.46, 29.1], [-1.37, 4.92, 28.59], [-1.56, 3.98, 27.47], [-3.43, 6.2, 26.55], [0.91, 5.07, 43.84], [0.34, 2.09, 43.13], [0.14, 1.09, 42.02], [-12.73, 15.55, 41.39], [0.09, 0.98, 38.92], [-12.77, 15.44, 38.29], [-12.97, 14.48, 37.15], [0.62, 3.71, 36.53], [-1.91, 2.17, 34.08], [0.6, 3.58, 33.45], [0.41, 2.62, 32.31], [-12.46, 17.08, 31.68], [0.38, 2.6, 29.12], [-12.46, 17.06, 28.68], [-12.67, 16.13, 27.55], [0.95, 5.31, 26.62]], "relaxed_positions_A": [[-10.77, 15.0, 6.8], [-12.31, 14.18, 6.56], [-12.31, 13.05, 8.03], [-13.84, 11.99, 8.07], [-10.77, 15.22, 9.64], [-12.31, 14.14, 9.61], [-12.31, 13.05, 11.15], [-13.84, 11.97, 11.16], [-10.77, 15.23, 12.69], [-12.3, 14.14, 12.69], [-12.3, 13.05, 14.23], [-13.84, 11.96, 14.23], [-10.77, 15.23, 15.77], [-12.3, 14.14, 15.77], [-12.3, 13.05, 17.31], [-13.84, 11.96, 17.31], [-10.77, 15.23, 18.85], [-12.3, 14.15, 18.84], [-12.3, 13.05, 20.36], [-13.84, 11.96, 20.38], [-10.77, 15.24, 21.97], [-12.3, 14.17, 21.92], [-12.3, 12.84, 23.18], [-13.83, 11.99, 23.48], [-7.69, 10.65, 6.8], [-9.23, 9.83, 6.56], [-9.23, 8.7, 8.03], [-7.69, 11.99, 8.07], [-7.69, 10.87, 9.64], [-9.23, 9.79, 9.61], [-9.23, 8.7, 11.15], [-7.69, 11.97, 11.16], [-7.69, 10.88, 12.69], [-9.23, 9.79, 12.69], [-9.23, 8.7, 14.23], [-7.69, 11.96, 14.23], [-7.69, 10.88, 15.77], [-9.23, 9.79, 15.77], [-9.23, 8.7, 17.31], [-7.69, 11.96, 17.31], [-7.69, 10.88, 18.85], [-9.23, 9.79, 18.84], [-9.23, 8.7, 20.37], [-7.69, 11.96, 20.39], [-7.69, 10.89, 21.98], [-9.23, 9.82, 21.93], [-9.23, 8.5, 23.21], [-7.69, 12.01, 23.48], [-10.77, 10.65, 6.8], [-9.23, 14.18, 6.56], [-9.23, 13.05, 8.03], [-10.77, 11.99, 8.07], [-10.77, 10.87, 9.64], [-9.23, 14.14, 9.61], [-9.23, 13.05, 11.15], [-10.77, 11.97, 11.16], [-10.77, 10.88, 12.69], [-9.23, 14.14, 12.69], [-9.23, 13.05, 14.23], [-10.77, 11.96, 14.23], [-10.77, 10.88, 15.77], [-9.23, 14.14, 15.77], [-9.23, 13.05, 17.31], [-10.77, 11.96, 17.31], [-10.77, 10.88, 18.85], [-9.23, 14.15, 18.84], [-9.23, 13.05, 20.36], [-10.76, 11.96, 20.38], [-10.76, 10.9, 21.97], [-9.22, 14.18, 21.92], [-9.23, 12.85, 23.18], [-10.76, 12.0, 23.48], [-4.62, 10.65, 6.8], [-6.15, 9.83, 6.56], [-6.15, 8.7, 8.03], [-7.69, 7.64, 8.07], [-4.62, 10.87, 9.64], [-6.15, 9.79, 9.61], [-6.15, 8.7, 11.15], [-7.69, 7.62, 11.16], [-7.69, 6.53, 12.69], [-6.15, 9.79, 12.69], [-6.15, 8.7, 14.23], [-7.69, 7.61, 14.23], [-4.61, 10.88, 15.77], [-6.15, 9.79, 15.77], [-6.15, 8.7, 17.31], [-7.69, 7.61, 17.31], [-7.69, 6.53, 18.85], [-6.15, 9.79, 18.85], [-6.15, 8.7, 20.37], [-7.69, 7.61, 20.39], [-7.69, 6.54, 21.98], [-6.15, 9.82, 21.94], [-6.15, 8.5, 23.22], [-7.69, 7.65, 23.47], [-1.54, 6.3, 6.8], [-3.08, 5.48, 6.56], [-3.08, 4.35, 8.03], [-1.54, 7.64, 8.07], [-1.54, 6.52, 9.64], [-3.08, 5.43, 9.61], [-3.08, 4.35, 11.15], [-1.54, 7.62, 11.16], [-1.54, 6.53, 12.69], [-3.08, 5.44, 12.69], [-3.08, 4.35, 14.23], [-1.54, 7.61, 14.23], [-1.54, 6.53, 15.77], [-3.08, 5.44, 15.77], [-3.08, 4.35, 17.31], [-1.54, 7.61, 17.31], [-1.54, 6.53, 18.85], [-3.08, 5.44, 18.85], [-3.08, 4.34, 20.38], [-1.54, 7.6, 20.4], [-1.54, 6.53, 21.99], [-3.08, 5.45, 21.95], [-3.08, 4.11, 23.22], [-1.55, 7.62, 23.5], [-4.62, 6.3, 6.8], [-6.15, 5.48, 6.56], [-3.08, 8.7, 8.03], [-4.62, 7.64, 8.07], [-4.62, 6.52, 9.64], [-6.15, 5.43, 9.61], [-3.08, 8.7, 11.15], [-4.62, 7.62, 11.16], [-4.61, 6.53, 12.69], [-6.15, 5.44, 12.69], [-3.08, 8.7, 14.23], [-4.61, 7.61, 14.23], [-4.61, 6.53, 15.77], [-6.15, 5.44, 15.77], [-3.08, 8.7, 17.31], [-4.61, 7.61, 17.31], [-4.61, 6.53, 18.85], [-6.15, 5.44, 18.85], [-3.08, 8.69, 20.38], [-4.62, 7.61, 20.4], [-4.62, 6.53, 21.99], [-6.15, 5.46, 21.94], [-3.08, 8.49, 23.23], [-4.62, 7.64, 23.5], [-13.85, 15.0, 6.8], [-0.0, 1.13, 6.56], [-0.0, 0.0, 8.03], [1.54, 3.29, 8.07], [-13.84, 15.22, 9.64], [-0.0, 1.08, 9.61], [-0.0, 0.0, 11.15], [1.54, 3.27, 11.16], [1.54, 2.18, 12.69], [0.0, 1.09, 12.69], [0.0, 0.0, 14.23], [1.54, 3.26, 14.23], [1.54, 2.18, 15.77], [0.0, 1.09, 15.77], [0.0, 0.0, 17.31], [1.54, 3.26, 17.31], [1.54, 2.18, 18.85], [-0.0, 1.09, 18.84], [-12.31, 17.39, 20.37], [1.54, 3.26, 20.39], [1.54, 2.18, 21.98], [-0.0, 1.11, 21.93], [-12.31, 17.18, 23.21], [1.54, 3.28, 23.49], [-1.54, 1.95, 6.8], [-0.0, 5.48, 6.56], [-0.0, 4.35, 8.03], [-1.54, 3.29, 8.07], [-1.54, 2.17, 9.64], [-0.0, 5.43, 9.61], [-0.0, 4.35, 11.15], [-1.54, 3.27, 11.16], [-1.54, 2.18, 12.69], [0.0, 5.44, 12.69], [0.0, 4.35, 14.23], [-1.54, 3.26, 14.23], [-1.54, 2.18, 15.77], [0.0, 5.44, 15.77], [0.0, 4.35, 17.31], [-1.54, 3.26, 17.31], [-1.54, 2.18, 18.85], [-0.0, 5.44, 18.85], [-0.0, 4.34, 20.37], [-1.54, 3.25, 20.39], [-1.54, 2.17, 21.98], [-0.01, 5.45, 21.94], [-0.01, 4.11, 23.2], [-1.54, 3.26, 23.49], [-13.24, 12.88, 43.81], [-10.73, 14.25, 43.1], [-10.93, 13.25, 41.99], [-11.5, 10.31, 41.35], [-10.98, 13.14, 38.89], [-11.54, 10.2, 38.26], [-8.66, 13.59, 37.12], [-13.52, 11.53, 36.49], [-12.99, 14.33, 34.04], [-10.47, 15.74, 33.41], [-10.66, 14.78, 32.28], [-11.23, 11.85, 31.65], [-10.77, 14.66, 29.19], [-11.3, 11.69, 28.67], [-11.51, 10.7, 27.62], [-13.22, 13.01, 26.71], [-8.94, 12.01, 43.81], [-9.5, 9.03, 43.1], [-6.63, 12.38, 41.99], [-7.19, 9.44, 41.35], [-6.67, 12.27, 38.89], [-7.23, 9.33, 38.26], [-7.43, 8.37, 37.12], [-9.22, 10.66, 36.49], [-8.68, 13.46, 34.04], [-9.24, 10.52, 33.41], [-9.43, 9.56, 32.28], [-6.92, 10.98, 31.65], [-9.52, 9.37, 29.21], [-6.99, 10.79, 28.63], [-7.19, 9.79, 27.59], [-9.0, 12.01, 26.7], [-7.71, 6.79, 43.81], [-5.19, 8.16, 43.1], [-5.4, 7.16, 41.99], [-2.88, 8.57, 41.35], [-5.44, 7.05, 38.89], [-2.93, 8.46, 38.26], [-3.12, 7.5, 37.12], [-4.91, 9.79, 36.49], [-7.45, 8.24, 34.04], [-4.93, 9.65, 33.41], [-5.13, 8.69, 32.28], [-5.69, 5.76, 31.65], [-5.13, 8.54, 29.16], [-5.7, 5.69, 28.54], [-2.82, 9.04, 27.49], [-7.76, 6.9, 26.67], [-3.4, 5.92, 43.81], [-0.89, 7.29, 43.1], [-1.09, 6.29, 41.99], [-1.65, 3.35, 41.35], [-1.14, 6.18, 38.89], [-1.69, 3.24, 38.26], [-1.89, 2.28, 37.12], [-3.68, 4.57, 36.49], [-3.14, 7.37, 34.04], [-3.7, 4.43, 33.41], [-3.9, 3.47, 32.28], [-1.38, 4.88, 31.65], [-3.89, 3.43, 29.11], [-1.36, 4.92, 28.55], [-1.55, 3.95, 27.49], [-3.4, 6.17, 26.51], [0.91, 5.05, 43.81], [0.34, 2.07, 43.1], [0.14, 1.07, 41.99], [-12.73, 15.53, 41.35], [0.1, 0.96, 38.89], [-12.77, 15.42, 38.26], [-12.96, 14.46, 37.12], [0.63, 3.7, 36.49], [-1.91, 2.15, 34.04], [0.6, 3.56, 33.41], [0.41, 2.6, 32.28], [-12.46, 17.07, 31.65], [0.38, 2.58, 29.13], [-12.47, 17.08, 28.61], [-12.67, 16.11, 27.55], [0.96, 5.34, 26.57]], "largest_force_eV_per_A": 0.021}, "notes_on_the_results": {"warnings": ["Alone, the slab of SiC has states deep in its gap, as a face that isn't fully reconstructed does. Its bare levels, the dipole and the work may therefore be far from a real surface's, and so may the line-up where the crystals hardly bond.", "The joined cell has next to no gap in r²SCAN, so the offsets depend on how the states there are filled."]}, "run_times": ["structure search with the learned potential PET-MAD and D3 (272 atoms): 754 s on 16 vCPUs (AMD EPYC).", "r²SCAN+rVV10 potentials and edges of a bulk crystal in our DFT code, 2 runs (2 to 4 atoms): 6 to 12 s each on 16 vCPUs (AMD EPYC, Intel Xeon).", "HSE06 band edges of a bulk crystal in our DFT code, 2 runs (2 to 4 atoms): 8 s each on 16 vCPUs (AMD EPYC, Intel Xeon).", "r²SCAN+rVV10 relaxation of a slab in our DFT code, 3 runs (80 to 272 atoms): 163 to 1,830 s each on 16 vCPUs (AMD EPYC, Intel Xeon).", "r²SCAN+rVV10 single point of a slab in our DFT code, 3 runs (80 to 272 atoms): 91 to 507 s each on 16 vCPUs (Intel Xeon)."]}